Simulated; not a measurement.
{"reaction": "Al(CH3)2Cl + H2O2 → Al(CH3)(OOH)Cl + CH4", "what": "Protolysis in the gas: the OOH of H2O2 takes the place of CH3 on Al, and that leaves with its H.", "about": "One reaction of two uncharged molecules in the gas. The first is a precursor for atomic layer or chemical vapour deposition, a fragment of one or the product of its earlier exchanges, and the other a co-reactant, etchant, by-product or radical that it may meet. Such reactions run where doses overlap, and are only analogues of those on a surface. The reaction was listed by rule, so the same pair may react faster in another way, and its molecules may never have been made. Each is taken as a monomer, though some, such as BH3 and many of Al's, dimerise. Formulas show which atoms are joined, and no multiple bonds.", "method": {"program": "PySCF 2.15.1, in Gaussian basis sets with density fitting. Elements beyond Kr have scalar-relativistic core potentials, and lighter ones no relativity.", "search": "The learned potential OrbMol-v2 searched each molecule's shapes, conformers and spins. It sought the path from random guesses with the bonds half made, and by drawing the free molecules together, and followed each saddle down on both sides. Isomers of one complex are taken to interconvert freely.", "structures": "The lowest few forms of each molecule and the lowest path's saddles were relaxed in ωB97X-D3(BJ), in def2-TZVP with def2-SVP on C and H. So were that path's intermediates, and the reactants' complex and the deepest one where the potential binds them by over 34 kJ/mol, in one whole spin. That functional also gave the harmonic vibrations (by finite differences), the dipoles, the Mayer bond orders and the Hirshfeld charges, whose free atoms are spherical, spin-restricted Hartree–Fock ones.", "energies": "Single points on those structures in def2-TZVPD, with no counterpoise correction. ωB97M-V is the main method, and each molecule has the spin that is lowest in it. Open shells are unrestricted, and so is a singlet saddle, pair's complex or molecule with a partly filled d shell, where ωB97X-D3(BJ) finds that lower. Those states were tested for stability only in that functional, from which the others start. The d⁰ molecules of Cr, Ru and Os were tested too, unless a doubt says otherwise, but are taken as open shells only where all four functionals prefer that by 8 kJ/mol or more, since exact exchange favours it. Other singlet molecules are restricted and untested. r²SCAN has no exact exchange, and usually puts barriers too low. Spin–orbit coupling is left out, but for the levels of free O, OH and halogen atoms, which are from separate first-order PBE0 runs in our DFT code.", "CCSD(T)": "On restricted Hartree–Fock orbitals with a frozen core, in def2-TZVPP, plus MP2's change on going to def2-QZVPP. It isn't extrapolated to a complete basis. Transition metals' outer s and p shells, and the d shells of Ga to Br and In to I, are correlated in these valence bases with no counterpoise correction, which overbinds their saddles and complexes (by up to 26 kJ/mol, or 39%, in a few tests in MP2).", "thermal_terms": "Ideal gases at 1 bar, of rigid rotors with unscaled harmonic vibrations, each in one conformer. The entropy of modes under about 100 cm⁻¹ is damped by Grimme's formula. All the methods share these terms.", "rates": "Transition-state theory from the free reactants over each saddle, with Eckart's tunnelling. That is in series with their meeting, as hard spheres 5 Å across, and with the products' parting, by detailed balance with such a meeting (or for a single product, with its falling apart at kT/h). They're forward rates, in the limit of high pressure, with any complex in a steady state. An error of 10 kJ/mol changes one eightfold at 300 °C. The shared entropies' error can be tenfold too, and isn't in the spread."}, "known_errors": ["Against measurements on small molecules, ωB97M-V missed three of our five marks. Its reaction enthalpies are off by 7 kJ/mol on average (8%) in 27 cases with no transition metal, which passed, and by 20 (24%) in 14 with one, which missed. Its 16 rates of abstraction are off threefold on average, which passed. Its 12 other rates are off twentyfold, and their changes between like cases by 106%, which missed. The worst are its only two of transition metals: Ti(NMe2)4 with NH3 is ten million times too slow, for no known reason, and Fe(CO)4 with H2, which changes spin, 20,000 times too fast. Its 20 activation energies are off by 7 kJ/mol (42%), which missed. In that order CCSD(T), which lacks that Ti case, is off by 6%, 16%, elevenfold, eightfold and 21%. Four more cases have no calculated rate. Nearly all the rates are of silanes and germanes, and none is of Mo, W, Ru, Rh or Ir, nor of an exchange between centres, a silylation, an addition to an oxo or a transfer of O.", "In 47 random cases with a rate, most of them small, a separate search from other random starts gave one over ten times higher in 1 (2%), by 300,000 times, and over ten times lower in 2.", "DFT refines only the potential's lowest saddle for a stage, unless that fails. "], "molecules": {"Al(CH3)2Cl": {"spin": "singlet", "reacting_bonds": ["Al–C 1.94 Å, order 1.10"], "charges_e": ["Al +0.58"], "dipole_D": 2.18, "symmetry_number": 2}, "H2O2": {"spin": "singlet", "reacting_bonds": ["H–O 0.97 Å, order 0.98"], "dipole_D": 1.85, "symmetry_number": 2}, "Al(CH3)(OOH)Cl": {"spin": "singlet", "reacting_bonds": ["Al–O 1.78 Å, order 0.85; summed over that group's 2 donor atoms, 1.36"], "charges_e": ["Al +0.54"], "dipole_D": 1.27, "symmetry_number": 1}, "CH4": {"spin": "singlet", "reacting_bonds": ["H–C 1.10 Å, order 1.00"], "dipole_D": 0.0, "symmetry_number": 12}}, "reaction_enthalpy_at_298_K_kJ_mol": {"ωB97M-V": -149.5, "PW6B95-D3(BJ)": -153.4, "PBE0-D3(BJ)": -141.6, "r²SCAN-D4": -158.3, "CCSD(T)": -156.4, "range": "16.7 kJ/mol, 11% of their mean size", "signs": "agree"}, "of_which_zero_point_kJ_mol": 2.5, "reaction_entropy_at_298_K_J_mol_K": -36.4, "ωB97M-V_reaction_free_energy_at_1_bar_kJ_mol": {"100 °C": -136.2, "200 °C": -132.9, "300 °C": -129.6, "400 °C": -126.2}, "paths": [{"whole_spin": "singlet", "tries": 224, "path": "The lowest found. A lower one may exist.", "stages": [{"saddle_between": "the reactants' complex and the products' complex, by descents in DFT", "imaginary_mode_cm-1": "1196i", "enthalpy_over_the_free_reactants_at_298_K_kJ_mol": {"ωB97M-V": -3.7, "PW6B95-D3(BJ)": -2.6, "PBE0-D3(BJ)": -11.4, "r²SCAN-D4": -24.9, "CCSD(T)": -1.2, "range": "23.7 kJ/mol, 271% of their mean size", "signs": "too near zero to tell"}, "of_which_zero_point_kJ_mol": -3.7, "entropy_at_298_K_J_mol_K": -162.2, "parting": ["Al–C 2.10 Å, order 0.71", "H–O 1.19 Å, order 0.49"], "forming": ["Al–O 1.93 Å, order 0.53; summed over that group's 2 donor atoms, 0.58", "H–C 1.49 Å, order 0.36"], "other_bonds_between_the_two": ["Al–H 1.81 Å, order 0.14"], "charge_on_the_first_reactants_atoms_e": -0.02, "structure_Å": "Al 0.00 0.00 0.00; C 0.28 1.83 0.99; H -0.26 1.33 1.82; H -0.32 2.73 0.77; H 1.25 2.12 1.41; C 1.00 -1.49 0.70; H 0.53 -1.90 1.61; H 2.04 -1.20 0.95; H 1.05 -2.31 -0.03; Cl -2.04 -0.17 -0.51; O 0.85 0.98 -1.42; H 0.74 1.60 -0.41; O 2.23 0.60 -1.51; H 2.48 1.02 -2.34"}], "lowest_complexes_found": [{"what": "the products' complex", "enthalpy_over_the_free_reactants_at_298_K_kJ_mol": {"ωB97M-V": -155.9, "PW6B95-D3(BJ)": -159.9, "PBE0-D3(BJ)": -147.4, "r²SCAN-D4": -164.8, "range": "17.4 kJ/mol, 11% of their mean size", "signs": "agree"}, "entropy_at_298_K_J_mol_K": -137.4, "parting": ["Al–C 2.95 Å, order 0.14", "H–O 2.74 Å, order 0.00"], "forming": ["Al–O 1.77 Å, order 0.87; summed over that group's 2 donor atoms, 1.35", "H–C 1.10 Å, order 0.97"], "charge_on_the_first_reactants_atoms_e": 0.1}, {"what": "the reactants' complex", "enthalpy_over_the_free_reactants_at_298_K_kJ_mol": {"ωB97M-V": -83.3, "PW6B95-D3(BJ)": -80.4, "PBE0-D3(BJ)": -82.6, "r²SCAN-D4": -87.7, "range": "7.3 kJ/mol, 9% of their mean size", "signs": "agree"}, "entropy_at_298_K_J_mol_K": -164.8, "parting": ["Al–C 1.95 Å, order 1.08", "H–O 0.97 Å, order 0.93"], "forming": ["Al–O 2.02 Å, order 0.45; summed over that group's 2 donor atoms, 0.49", "H–C 2.97 Å, order 0.00"], "charge_on_the_first_reactants_atoms_e": -0.2}]}], "rates": {"°C": [100, 200, 300, 400], "log10_rate_constant_cm3_per_molecule_and_s": {"ωB97M-V": [-14.4, -14.3, -14.2, -14.1], "PW6B95-D3(BJ)": [-14.7, -14.6, -14.5, -14.4], "PBE0-D3(BJ)": [-13.3, -13.5, -13.5, -13.5], "r²SCAN-D4": [-11.4, -12.0, -12.3, -12.5], "CCSD(T)": [-14.7, -14.6, -14.5, -14.4], "range": [3.3, 2.6, 2.2, 1.9]}, "ωB97M-V_log10_chance_per_collision": [-5.0, -5.0, -5.0, -4.9], "ωB97M-V_limited_at_300_°C_by": "a saddle", "ωB97M-V_tunnelling_factor_at_the_highest_saddle": [1.0, 1.0, 1.0, 1.0]}, "run_times": ["search over shapes, conformers and spins, with the learned potential OrbMol-v2, 4 runs (4 to 10 atoms): 9 to 28 s each on 4 vCPUs (AMD EPYC, Intel Xeon).", "ωB97X-D3(BJ) relaxations and vibrations, and single points in four functionals, in PySCF, 3 runs (4 to 10 atoms): 15 to 141 s each on 4 vCPUs (AMD EPYC).", "ωB97X-D3(BJ) relaxations and vibrations, and single points in four functionals, in PySCF (9 atoms): 262 s on 8 vCPUs (AMD EPYC).", "search for a reaction's path, with the learned potential OrbMol-v2, 2 runs (14 atoms): 375 to 578 s each on 16 vCPUs (AMD EPYC).", "ωB97X-D3(BJ) saddle search and vibrations, and single points in four functionals, in PySCF (14 atoms): 1,195 s on 8 vCPUs (AMD EPYC).", "ωB97X-D3(BJ) relaxation of a complex, its vibrations, and single points in four functionals, in PySCF, 2 runs (14 atoms): 396 to 566 s each on 8 vCPUs (AMD EPYC).", "CCSD(T) in a triple-zeta basis, and MP2 in that and a quadruple-zeta one, in PySCF (14 atoms): 640 s on 16 vCPUs (AMD EPYC).", "CCSD(T) in a triple-zeta basis, and MP2 in that and a quadruple-zeta one, in PySCF, 2 runs (9 to 10 atoms): 167 to 257 s each on 8 vCPUs (AMD EPYC, Intel Xeon).", "CCSD(T) in a triple-zeta basis, and MP2 in that and a quadruple-zeta one, in PySCF, 2 runs (4 to 5 atoms): 7 to 10 s each on 4 vCPUs (AMD EPYC)."]}